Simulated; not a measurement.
{"series": "Single impacts of Ar on bare MgO(100), along the normal, aimed at a point 0.1 Å from the highest atom, which is O", "what_changes": "the impact's energy", "about": "These values are gathered from the members' own records, and the series may have further members that aren't given here. A pair of members is compared in the methods that have both. The methods disagree on it if two put it in opposite orders, each by more than any stated margin, and it's otherwise too close to tell if one is within that margin. Signs are counted likewise. A percentage is null where the mean size is within the margin. Agreement between methods doesn't show that they're right.", "quantities": [{"quantity": "the share of its energy that the projectile takes away, in %", "methods_and_checks": ["Each value is from one trajectory of a neutral atom into a slab at rest, by Born–Oppenheimer dynamics in VASP in the functional that is named. It hasn't been checked against measurements. The periodic cells are small, which can change what leaves and the damage. Such cells were tested against much larger ones with Ar, on a learned potential. Where either cell lost an atom off its top, both lost as many in about 70%. The counts of broken bonds differed by 28% of their mean. Bonds are judged by distance."], "members": [{"member": "15 eV", "note": "In r²SCAN: The Ar is reflected, and keeps 3.75 eV (25.0% of its energy). Nothing else leaves within 205 fs. No bond is left broken or new. Its own record lists a doubt.", "r²SCAN": 25.0}, {"member": "25 eV", "note": "In r²SCAN: The Ar is reflected, and keeps 3.58 eV (14.3% of its energy). Nothing else leaves within 218 fs. No bond is left broken or new. Its own record lists a doubt.", "r²SCAN": 14.3}, {"member": "35 eV", "note": "In r²SCAN: The Ar is reflected, and keeps 5.36 eV (15.3% of its energy). Nothing else leaves within 219 fs. No bond is left broken or new. Its own record lists a doubt.", "r²SCAN": 15.3}, {"member": "50 eV", "note": "In r²SCAN: The Ar is reflected, and keeps 4.76 eV (9.5% of its energy). Nothing else leaves within 380 fs. No bond is left broken or new.", "r²SCAN": 9.5, "PBEsol": 11.6, "RPBE": 14.4}]}, {"quantity": "the projectile's greatest depth beneath the host's highest atom, in Å", "methods_and_checks": ["Each value is from one trajectory of a neutral atom into a slab at rest, by Born–Oppenheimer dynamics in VASP in the functional that is named. It hasn't been checked against measurements."], "members": [{"member": "15 eV", "note": "Its own record lists a doubt.", "r²SCAN": -1.0}, {"member": "25 eV", "note": "Its own record lists a doubt.", "r²SCAN": -0.67}, {"member": "35 eV", "note": "Its own record lists a doubt.", "r²SCAN": -0.38}, {"member": "50 eV", "r²SCAN": 0.25, "PBEsol": 0.63, "RPBE": 0.53}]}, {"quantity": "the greatest kinetic energy of any of the slab's atoms, in eV", "methods_and_checks": ["Each value is from one trajectory of a neutral atom into a slab at rest, by Born–Oppenheimer dynamics in VASP in the functional that is named. It hasn't been checked against measurements."], "members": [{"member": "15 eV", "note": "Its own record lists a doubt.", "r²SCAN": 4.53}, {"member": "25 eV", "note": "Its own record lists a doubt.", "r²SCAN": 9.2}, {"member": "35 eV", "note": "Its own record lists a doubt.", "r²SCAN": 13.46}, {"member": "50 eV", "r²SCAN": 19.32, "PBEsol": 20.05, "RPBE": 20.8}]}, {"quantity": "the potential energy at the step with the greatest force on the projectile, in eV", "methods_and_checks": ["Single points in VASP on structures from one r²SCAN trajectory for each member, counted from the slab at rest and the projectile far away. All the methods share those structures, and what an impact leaves is partly chance, so their agreement doesn't make a jump between members a trend. No such energy has been checked against a measurement."], "members": [{"member": "15 eV", "note": "Its own record lists a doubt.", "r²SCAN": 6.1, "r²SCAN+rVV10": 5.95, "PBEsol": 5.75, "RPBE": 6.56}, {"member": "25 eV", "note": "Its own record lists a doubt.", "r²SCAN": 9.18, "r²SCAN+rVV10": 9.02, "PBEsol": 8.69, "RPBE": 9.63}, {"member": "35 eV", "note": "Its own record lists a doubt.", "r²SCAN": 12.3, "r²SCAN+rVV10": 12.14, "PBEsol": 11.63, "RPBE": 12.72}, {"member": "50 eV", "r²SCAN": 17.8, "r²SCAN+rVV10": 17.6, "PBEsol": 16.79, "RPBE": 18.19}], "agreement": {"margin": 0.2, "all methods": {"on_each_member's_sign": {"agree": 4, "disagree": 0}, "on_each_pair's_order": {"agree": 6, "disagree": 0}}, "r²SCAN+rVV10 against r²SCAN": {"on_each_member's_sign": {"agree": 4, "disagree": 0}, "on_each_pair's_order": {"agree": 6, "disagree": 0}, "mean_difference": -0.167, "mean_absolute_difference_as_percent_of_the_mean_size": 1.5, "mean_absolute_difference_in_changes_between_members_as_percent_of_their_mean_size": 0.4}, "PBEsol against r²SCAN": {"on_each_member's_sign": {"agree": 4, "disagree": 0}, "on_each_pair's_order": {"agree": 6, "disagree": 0}, "mean_difference": -0.63, "mean_absolute_difference_as_percent_of_the_mean_size": 5.6, "mean_absolute_difference_in_changes_between_members_as_percent_of_their_mean_size": 5.7}, "RPBE against r²SCAN": {"on_each_member's_sign": {"agree": 4, "disagree": 0}, "on_each_pair's_order": {"agree": 6, "disagree": 0}, "mean_difference": 0.43, "mean_absolute_difference_as_percent_of_the_mean_size": 3.8, "mean_absolute_difference_in_changes_between_members_as_percent_of_their_mean_size": 0.6}}}]}